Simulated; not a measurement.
{"series": "Core-level shifts of the host's atoms around a guest on a site of O next to S on a site of O in wurtzite ZnO", "what_changes": "the guest and the charge, and with them at times the shape or the kind of site", "about": "These values are gathered from the members' own records, and the series may have further members that aren't given here. A pair of members is compared in the methods that have both. The methods disagree on it if two put it in opposite orders, each by more than any stated margin, and it's otherwise too close to tell if one is within that margin. Signs are counted likewise. A percentage is null where the mean size is within the margin. Agreement between methods doesn't show that they're right.", "quantities": [{"quantity": "the Zn 2p shift of the defect's own Zn, or else of the one whose bonds it changes most, or if our count of bonds finds none, of the one within 5.5 Å that has the largest initial-state shift, against its own site in the perfect crystal (or, if it's on none, the mean of the sites), in eV", "methods_and_checks": ["Each is a ΔSCF shift in VASP, with a whole core hole, on r²SCAN's structure in a cell of 140 sites, and is positive for a higher binding energy. A small v is a vacancy. This method missed its lab check: r²SCAN's shifts of hosts' atoms were a mean 56% off those measured for the same bonds at surfaces, at interfaces and in films, mostly too large at charged defects and too small at neutral ones, and its shifts of guests were 89% off. That of Si–H in silicon had the wrong sign, and no metal's line was checked."], "members": [{"member": "F_O–S_O(+1)", "note": "The Zn is on or near a site of its own, 2.2 Å from the nearest part of the defect, and has 2 O at 1.91 Å, 1 F at 2.17 Å and 1 S at 2.22 Å.", "r²SCAN": 1.09, "HSE06": 1.12, "PBEsol": 1.02}, {"member": "N_O–S_O(-1)", "note": "The Zn is on or near a site of its own, 1.9 Å from the nearest part of the defect, and has 1 N at 1.90 Å, 2 O at 2.00 to 2.01 Å and 1 S at 2.27 Å.", "r²SCAN": -0.85, "HSE06": -0.95, "PBEsol": -0.75}, {"member": "S_O–S_O(+2)", "note": "The Zn is on or near a site of its own, 2.4 Å from the nearest part of the defect, and has 2 O at 1.85 to 1.86 Å, 2 S at 2.38 Å and 1 Zn at 2.64 Å.", "r²SCAN": 1.91, "HSE06": 1.99, "PBEsol": 1.79}], "agreement": {"margin": 0.1, "all methods": {"on_each_member's_sign": {"agree": 3, "disagree": 0}, "on_each_pair's_order": {"agree": 3, "disagree": 0}}, "HSE06 against r²SCAN": {"on_each_member's_sign": {"agree": 3, "disagree": 0}, "on_each_pair's_order": {"agree": 3, "disagree": 0}, "mean_difference": 0.00333, "mean_absolute_difference_as_percent_of_the_mean_size": 5.5, "mean_absolute_difference_in_changes_between_members_as_percent_of_their_mean_size": 6.5}, "PBEsol against r²SCAN": {"on_each_member's_sign": {"agree": 3, "disagree": 0}, "on_each_pair's_order": {"agree": 3, "disagree": 0}, "mean_difference": -0.03, "mean_absolute_difference_as_percent_of_the_mean_size": 7.5, "mean_absolute_difference_in_changes_between_members_as_percent_of_their_mean_size": 8.0}}}]}